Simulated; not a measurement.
{"material": "Fd-3m NdPt₂(110) on P6/mmm Li₃N(10-10)", "family": "metals on semiconductors and insulators", "design": {"substrate": "Li3N", "film": "NdPt2", "fit": 1}, "method": "One abrupt interface between two stoichiometric slabs in vacuum, at 0 K, with the film strained to the substrate. Indices are on the axes of each space group's standard setting. Each crystal was relaxed beforehand in r²SCAN+rVV10 in VASP. The learned potential PET-MAD ranked its faces and endings, and with D3 chose the arrangement, and but for magnetic metals and some other magnets set the film's thinning and inner displacements and each slab's far face, which DFT holds as they are. r²SCAN+rVV10 in our DFT code (PAW, 480 eV, dipole correction) relaxed up to 6 Å on each side of the interface, and the same atoms of each slab alone, for up to three pairs of endings. The values are those of the pair with the highest work of separation less the cost of its two cuts, which is the potential's less what the bare slabs gain in DFT. Band edges are those of the unstrained bulk crystals in HSE06, plus any spin–orbit shift from r²SCAN in VASP, lined up by the atoms' potentials in each slab's middle, and followed to the interface along any field there.", "check_against_measurements": {"summary": "The barriers were compared with published measurements on 249 pairs, whatever face was measured and with a pair's two barriers related by its measured gap, and were 0.45 eV off for electrons and 0.53 for holes (root mean square), with the largest misses on wide gaps. Their differences between two substrates under one metal beat predicting none, though for electrons only narrowly without the gaps of over 5 eV, but those between two metals on one substrate didn't: they were 0.44 eV off against 0.38, though 70% of those measured at 0.2 eV or more had the right sign. The works were compared with those of 62 pairs, mostly from liquid drops on ceramics or glass and then raised by 28% (the median by which the solid metals' calculated surface energies exceed their liquids' measured surface tensions), and were 0.76 J/m² too high on average, most of all on nitrides, SiC and diamond, and their differences were worse than predicting none (1.04 against 0.54 J/m²). The dipole is unchecked. Where two metals' barriers were calculated to differ by 0.65 eV or more, the measured difference was typically a third of that, so a ranking of metals is the calculation's, and may not hold in real contacts. The 25 electron barriers that were calculated at 0.6 eV or less, with 1.5 eV or more for holes, were 0.5 eV too low on average. About a fifth of the library was added after this comparison: most of its magnets, ordered alloys and semimetals, every crystal of over 24 atoms, and those with Pr, Nd or a noble gas. Eleven electron barriers with those metals, seven of them Cr's, were then 0.77 eV off, or 0.43 without Cr on BN, which was 2.2 eV too low. Three more were stopped unfinished.", "properties": {"electron barrier": {"bar": "missed, with an error in a change of substrate of 0.63 eV, against a bar of 0.40 and 1.31 for predicting no change", "least_change_taken_as_resolved": "0.65 eV"}, "hole barrier": {"bar": "missed, with an error in a change of substrate of 0.80 eV, against a bar of 0.40 and 1.71 for predicting no change", "least_change_taken_as_resolved": "0.8 eV"}}, "failed": {"a barrier's change between two metals on one substrate": "an error of 0.44 eV, against a bar of 0.40 and 0.38 for predicting no change", "work of separation": "an error in a change of 1.04 J/m², against a bar of 0.45 and 0.54 for predicting no change"}}, "warnings": ["The 4f electrons of Nd are held in the core, as for a trivalent atom, by pslibrary's PAW files with an added f projector that was set by agreement with VASP.", "Nothing tests whether the two crystals would react, or whether this interface could be grown. Other faces, endings or oxygen contents can give very different values."], "caution": "Some of these results are doubtful; see the notes after them.", "substrate": {"formula": "Li3N", "space_group": "P6/mmm", "lattice_lengths_A": [3.611, 3.611, 3.853], "face": "(10-10)", "cells_in_the_ending": 1, "outer_planes_before_relaxing": "Li, LiN at 1.0 Å, Li at 2.1 Å", "hse06_gap_eV": 2.01, "r2scan_rvv10_gap_without_spin_orbit_coupling_eV": 1.44, "spin_orbit_coupling_included": false, "bare_ionisation_energy_eV": 3.34, "bare_electron_affinity_eV": 1.33}, "film": {"formula": "NdPt2", "space_group": "Fd-3m", "lattice_lengths_A": [7.74, 7.74, 7.74], "face": "(110)", "cells_in_the_ending": 1, "outer_planes_before_relaxing": "Pt, Nd₂Pt₂ at 1.4 Å, Pt₂ at 2.7 Å", "note": "The lattice lengths are the unstrained crystal's, and the bare levels the strained film's.", "bare_work_function_eV": 3.98}, "fit": "2 cells of NdPt₂(110) on 6 of Li₃N(10-10), with [001] along [0001], in 83.5 Å² and 252 atoms; the film is strained by −0.4% and −1.0% in the plane and +0.9% along its normal", "values": {"electron_barrier_eV": 0.26, "hole_barrier_eV": 1.74, "work_of_separation_J_per_m2": 1.64, "shortest_distance_across_A": 2.15, "interface_dipole_eV": 2.38}, "standard_errors": {"work_of_separation_J_per_m2": 0.03, "electron_barrier_eV": 0.06, "hole_barrier_eV": 0.06, "interface_dipole_eV": 0.43, "shortest_distance_across_A": 0.11}, "definitions": {"electron_barrier_eV": "The substrate's conduction edge less the Fermi level.", "hole_barrier_eV": "The Fermi level less the substrate's valence edge.", "work_of_separation_J_per_m2": "The energy to part the interface into two relaxed slabs, with the film still strained.", "shortest_distance_across_A": "The shortest distance between an atom of the substrate and one of the film.", "interface_dipole_eV": "How far joining raises the film's levels against the substrate's, from where a common vacuum level puts them.", "standard_errors": "Rough allowances for tied endings, a field in a slab, charge in r²SCAN's bands or a semimetal's gap on the k-mesh. They aren't statistical, and leave out the method's own error."}, "search": ["the learned potential PET-MAD, with D3's dispersion, relaxed 30 placings of 3 pairs of endings, and has a work of separation of 1.94 J/m² for this one", "Li₃N ends, before relaxing and in one cell of its face, in Li, LiN at 1.0 Å, Li at 2.1 Å", "NdPt₂ ends, before relaxing and in one cell of its face, in Pt, Nd₂Pt₂ at 1.4 Å, Pt₂ at 2.7 Å", "the potential has no spin, and was given La in place of Nd"], "other_endings": ["in the same DFT with NdPt₂ ending in Nd₂Pt₂, Pt₂ at 1.4 Å, Nd₂Pt₂ at 2.7 Å, which ranks 0.04 J/m² behind: electron barrier 0.14 eV, hole barrier 1.87 eV, dipole +1.53 eV and work of separation 1.70 J/m² (its joined cell's furthest atom, of Li, moved 2.64 Å; less sure, for a field in a slab and a rearranged joined cell)", "in the same DFT with NdPt₂ ending in Pt₂, Nd₂Pt₂ at 1.4 Å, Pt₂ at 2.7 Å, which ranks 0.09 J/m² behind: electron barrier 0.58 eV, hole barrier 1.43 eV, dipole +1.63 eV and work of separation 1.62 J/m² (its joined cell's furthest atom, of Li, moved 1.30 Å; less sure, for a rearranged joined cell and a rearranged bare slab)", "another pair of endings ties with the first, in this ranking or in the potential's alone, so its values could have come first"], "bonding": "shortest distance across 2.15 Å (Pt–N, the film's atom first); contacts within 1.17 times their covalent radii and 0.7 Å of both atoms' shortest: Pt–N 2.4 per nm² at 2.15 Å, Nd–N 2.4 per nm² at 2.34 Å, Pt–Li 26.4 per nm² at 2.38–2.97 Å, Nd–Li 10.8 per nm² at 2.85–3.30 Å", "structure": {"cell_A": [[0.0, 7.706, 0.0], [-10.832, 0.0, 0.0], [0.0, 0.0, 51.2]], "symbols": "Li Li N Li Li Li N Li Li Li N Li Li Li N Li Li Li N Li Li Li N Li Li Li N Li Li Li N Li Li Li N Li Li Li N Li Li Li N Li Li Li N Li Li Li N Li Li Li N Li Li Li N Li Li Li N Li Li Li N Li Li Li N Li Li Li N Li Li Li N Li Li Li N Li Li Li N Li Li Li N Li Li Li N Li Li Li N Li Li Li N Li Li Li N Li Li Li N Li Li Li N Li Li Li N Li Li Li N Li Li Li N Li Li Li N Li Li Li N Li Li Li N Li Li Li N Li Li Li N Li Li Li N Li Li Li N Li Li Li N Li Li Li N Li Li Li N Li Li Li N Li Li Li N Li Li Li N Li Li Li N Li Li Li N Li Li Li N Li Pt Nd Nd Pt Pt Pt Pt Nd Nd Pt Pt Pt Pt Nd Nd Pt Pt Pt Pt Nd Nd Pt Pt Pt Pt Nd Nd Pt Pt Pt Pt Nd Nd Pt Pt Pt Pt Nd Nd Pt Pt Pt Pt Nd Nd Pt Pt Pt Pt Nd Nd Pt Pt Pt Pt Nd Nd Pt Pt Pt", "substrate_atoms": 192, "positions_from_the_learned_potential_A": [[-7.22, 1.92, 6.53], [-5.41, 7.71, 7.53], [-5.42, 1.92, 7.58], [-3.61, 1.92, 8.62], [-5.42, 1.93, 9.64], [-7.22, 0.0, 10.68], [-7.22, 1.93, 10.68], [-5.42, 1.93, 11.71], [-7.22, 1.93, 12.75], [-5.42, 0.0, 13.79], [-5.42, 1.93, 13.79], [-3.61, 1.93, 14.83], [-5.42, 1.93, 15.88], [-7.22, 0.0, 16.92], [-7.22, 1.93, 16.92], [-5.42, 1.93, 17.96], [-7.22, 1.93, 19.0], [-5.42, 0.0, 20.05], [-5.42, 1.93, 20.05], [-3.61, 1.93, 21.09], [-5.42, 1.93, 22.13], [-7.22, 0.0, 23.17], [-7.22, 1.93, 23.17], [-5.42, 1.93, 24.21], [-7.22, 1.93, 25.26], [-5.43, 7.69, 26.15], [-5.43, 1.93, 26.25], [-3.63, 2.1, 27.24], [-5.5, 1.5, 28.21], [-7.15, 7.64, 29.7], [-7.28, 1.83, 29.19], [-4.77, 0.81, 30.32], [-7.22, 5.78, 6.53], [-5.41, 3.85, 7.53], [-5.42, 5.78, 7.58], [-3.61, 5.78, 8.62], [-5.42, 5.78, 9.64], [-7.22, 3.85, 10.68], [-7.22, 5.78, 10.68], [-5.42, 5.78, 11.71], [-7.22, 5.78, 12.75], [-5.42, 3.85, 13.79], [-5.42, 5.78, 13.79], [-3.61, 5.78, 14.83], [-5.42, 5.78, 15.88], [-7.22, 3.85, 16.92], [-7.22, 5.78, 16.92], [-5.42, 5.78, 17.96], [-7.22, 5.78, 19.0], [-5.42, 3.85, 20.05], [-5.42, 5.78, 20.05], [-3.61, 5.78, 21.09], [-5.42, 5.78, 22.13], [-7.22, 3.85, 23.17], [-7.22, 5.78, 23.17], [-5.42, 5.78, 24.21], [-7.22, 5.78, 25.26], [-5.53, 3.85, 26.23], [-5.38, 5.77, 26.4], [-3.62, 5.14, 27.34], [-3.61, 7.37, 28.18], [-7.48, 3.77, 29.28], [-7.27, 5.7, 29.53], [-5.41, 5.57, 28.67], [-3.61, 1.92, 6.53], [-1.8, 7.71, 7.53], [-1.81, 1.92, 7.58], [-0.0, 1.92, 8.62], [-1.81, 1.93, 9.64], [-3.61, 0.0, 10.68], [-3.61, 1.93, 10.68], [-1.81, 1.93, 11.71], [-3.61, 1.93, 12.75], [-1.81, 0.0, 13.79], [-1.81, 1.93, 13.79], [-0.0, 1.93, 14.83], [-1.81, 1.93, 15.88], [-3.61, 0.0, 16.92], [-3.61, 1.93, 16.92], [-1.81, 1.93, 17.96], [-3.61, 1.93, 19.0], [-1.81, 0.0, 20.05], [-1.81, 1.93, 20.05], [-0.0, 1.93, 21.09], [-1.81, 1.93, 22.13], [-3.61, 0.0, 23.17], [-3.61, 1.93, 23.17], [-1.81, 1.93, 24.21], [-3.61, 1.93, 25.26], [-1.78, 7.69, 26.14], [-1.8, 1.93, 26.24], [-0.01, 2.13, 27.25], [-1.74, 1.5, 28.18], [-3.66, 6.17, 30.89], [-3.6, 1.51, 29.06], [-2.4, 0.79, 30.28], [-3.61, 5.78, 6.53], [-1.8, 3.85, 7.53], [-1.81, 5.78, 7.58], [-0.0, 5.78, 8.62], [-1.81, 5.78, 9.64], [-3.61, 3.85, 10.68], [-3.61, 5.78, 10.68], [-1.81, 5.78, 11.71], [-3.61, 5.78, 12.75], [-1.81, 3.85, 13.79], [-1.81, 5.78, 13.79], [-0.0, 5.78, 14.83], [-1.81, 5.78, 15.88], [-3.61, 3.85, 16.92], [-3.61, 5.78, 16.92], [-1.81, 5.78, 17.96], [-3.61, 5.78, 19.0], [-1.81, 3.85, 20.05], [-1.81, 5.78, 20.05], [-0.0, 5.78, 21.09], [-1.81, 5.78, 22.13], [-3.61, 3.85, 23.17], [-3.61, 5.78, 23.17], [-1.81, 5.78, 24.21], [-3.61, 5.78, 25.26], [-1.71, 3.85, 26.22], [-1.84, 5.78, 26.39], [-0.05, 5.94, 27.37], [-1.81, 5.57, 28.61], [-4.69, 3.29, 29.39], [-3.58, 4.96, 29.41], [-2.49, 3.27, 29.38], [-10.83, 1.92, 6.53], [-9.02, 7.71, 7.53], [-9.03, 1.92, 7.58], [-7.22, 1.92, 8.62], [-9.03, 1.93, 9.64], [-10.83, 0.0, 10.68], [-0.0, 1.93, 10.68], [-9.03, 1.93, 11.71], [-10.83, 1.93, 12.75], [-9.03, 0.0, 13.79], [-9.03, 1.93, 13.79], [-7.22, 1.93, 14.83], [-9.03, 1.93, 15.88], [-10.83, 0.0, 16.92], [-10.83, 1.93, 16.92], [-9.03, 1.93, 17.96], [-10.83, 1.93, 19.0], [-9.03, 0.0, 20.05], [-9.03, 1.93, 20.05], [-7.22, 1.93, 21.09], [-9.03, 1.93, 22.13], [-10.83, 0.0, 23.17], [-10.83, 1.93, 23.17], [-9.03, 1.93, 24.21], [-10.83, 1.93, 25.26], [-9.02, 0.04, 26.22], [-9.03, 1.99, 26.25], [-7.23, 2.1, 27.25], [-9.04, 1.69, 28.21], [-0.05, 7.65, 29.65], [-10.81, 1.85, 29.18], [-9.03, 1.43, 30.31], [-10.83, 5.78, 6.53], [-9.02, 3.85, 7.53], [-9.03, 5.78, 7.58], [-7.22, 5.78, 8.62], [-9.03, 5.78, 9.64], [-10.83, 3.85, 10.68], [-0.0, 5.78, 10.68], [-9.03, 5.78, 11.71], [-10.83, 5.78, 12.75], [-9.03, 3.85, 13.79], [-9.03, 5.78, 13.79], [-7.22, 5.78, 14.83], [-9.03, 5.78, 15.88], [-10.83, 3.85, 16.92], [-10.83, 5.78, 16.92], [-9.03, 5.78, 17.96], [-10.83, 5.78, 19.0], [-9.03, 3.85, 20.05], [-9.03, 5.78, 20.05], [-7.22, 5.78, 21.09], [-9.03, 5.78, 22.13], [-10.83, 3.85, 23.17], [-10.83, 5.78, 23.17], [-9.03, 5.78, 24.21], [-10.83, 5.78, 25.26], [-9.02, 3.91, 26.27], [-9.02, 5.84, 26.34], [-7.17, 5.94, 27.38], [-9.03, 5.8, 28.42], [-10.57, 3.78, 29.27], [-10.79, 5.71, 29.5], [-9.05, 6.11, 30.68], [-6.34, 2.38, 44.67], [-6.35, 5.24, 44.09], [-3.64, 2.79, 43.84], [-4.98, 0.04, 43.34], [-7.72, 0.04, 43.34], [-3.64, 5.53, 42.59], [-6.35, 1.98, 42.06], [-3.64, 1.07, 40.74], [-6.35, 6.67, 40.83], [-7.71, 3.95, 40.82], [-4.99, 3.95, 40.83], [-6.35, 2.06, 39.34], [-3.64, 5.88, 39.43], [-6.35, 4.92, 37.99], [-3.64, 2.98, 37.99], [-4.99, 0.1, 37.99], [-7.7, 0.09, 37.99], [-3.64, 5.91, 36.57], [-6.34, 2.0, 36.59], [-3.65, 1.08, 35.24], [-6.32, 6.65, 35.05], [-7.7, 3.95, 35.25], [-4.98, 3.95, 35.21], [-6.31, 2.12, 33.81], [-3.65, 5.67, 33.53], [-6.4, 5.27, 31.66], [-3.63, 2.98, 32.32], [-5.01, 0.1, 32.58], [-7.74, 0.15, 32.54], [-6.6, 2.23, 31.12], [-0.93, 2.38, 44.67], [-0.93, 5.24, 44.09], [-9.06, 2.79, 43.84], [-10.39, 0.04, 43.34], [-2.3, 0.04, 43.34], [-9.05, 5.53, 42.59], [-0.93, 1.98, 42.06], [-9.06, 1.07, 40.74], [-0.93, 6.67, 40.83], [-2.29, 3.95, 40.82], [-10.4, 3.95, 40.83], [-0.93, 2.06, 39.34], [-9.06, 5.88, 39.43], [-0.93, 4.92, 37.99], [-9.05, 2.98, 37.99], [-10.41, 0.1, 37.99], [-2.28, 0.09, 37.99], [-9.06, 5.92, 36.56], [-0.94, 1.99, 36.58], [-9.06, 0.98, 35.27], [-0.97, 6.63, 35.03], [-2.3, 3.95, 35.2], [-10.41, 3.95, 35.25], [-0.97, 2.11, 33.81], [-9.06, 5.74, 33.57], [-0.91, 5.29, 31.59], [-9.06, 3.06, 32.64], [-10.4, 0.13, 32.53], [-2.3, 0.11, 32.57], [-0.65, 2.25, 31.13]], "relaxed_positions_A": [[-7.22, 1.92, 6.53], [-5.41, 7.71, 7.53], [-5.42, 1.92, 7.58], [-3.61, 1.92, 8.62], [-5.42, 1.93, 9.64], [-7.22, 0.0, 10.68], [-7.22, 1.93, 10.68], [-5.42, 1.93, 11.71], [-7.22, 1.93, 12.75], [-5.42, 0.0, 13.79], [-5.42, 1.93, 13.79], [-3.61, 1.93, 14.83], [-5.42, 1.93, 15.88], [-7.22, 0.0, 16.92], [-7.22, 1.93, 16.92], [-5.42, 1.93, 17.96], [-7.22, 1.93, 19.0], [-5.42, 0.0, 20.05], [-5.42, 1.93, 20.05], [-3.61, 1.93, 21.09], [-5.42, 1.93, 22.13], [-7.22, 0.0, 23.17], [-7.22, 1.93, 23.17], [-5.42, 1.93, 24.21], [-7.22, 1.93, 25.26], [-5.39, 7.68, 26.25], [-5.43, 1.92, 26.26], [-3.62, 2.05, 27.28], [-5.48, 1.59, 28.31], [-7.16, 7.68, 29.79], [-7.28, 1.86, 29.23], [-4.78, 0.92, 30.47], [-7.22, 5.78, 6.53], [-5.41, 3.85, 7.53], [-5.42, 5.78, 7.58], [-3.61, 5.78, 8.62], [-5.42, 5.78, 9.64], [-7.22, 3.85, 10.68], [-7.22, 5.78, 10.68], [-5.42, 5.78, 11.71], [-7.22, 5.78, 12.75], [-5.42, 3.85, 13.79], [-5.42, 5.78, 13.79], [-3.61, 5.78, 14.83], [-5.42, 5.78, 15.88], [-7.22, 3.85, 16.92], [-7.22, 5.78, 16.92], [-5.42, 5.78, 17.96], [-7.22, 5.78, 19.0], [-5.42, 3.85, 20.05], [-5.42, 5.78, 20.05], [-3.61, 5.78, 21.09], [-5.42, 5.78, 22.13], [-7.22, 3.85, 23.17], [-7.22, 5.78, 23.17], [-5.42, 5.78, 24.21], [-7.22, 5.78, 25.26], [-5.51, 3.84, 26.28], [-5.41, 5.76, 26.33], [-3.62, 5.28, 27.33], [-3.61, 7.31, 28.66], [-7.5, 3.78, 29.37], [-7.27, 5.73, 29.56], [-5.45, 5.61, 28.73], [-3.61, 1.92, 6.53], [-1.8, 7.71, 7.53], [-1.81, 1.92, 7.58], [-0.0, 1.92, 8.62], [-1.81, 1.93, 9.64], [-3.61, 0.0, 10.68], [-3.61, 1.93, 10.68], [-1.81, 1.93, 11.71], [-3.61, 1.93, 12.75], [-1.81, 0.0, 13.79], [-1.81, 1.93, 13.79], [0.0, 1.93, 14.83], [-1.81, 1.93, 15.88], [-3.61, 0.0, 16.92], [-3.61, 1.93, 16.92], [-1.81, 1.93, 17.96], [-3.61, 1.93, 19.0], [-1.81, 0.0, 20.05], [-1.81, 1.93, 20.05], [0.0, 1.93, 21.09], [-1.81, 1.93, 22.13], [-3.61, 0.0, 23.17], [-3.61, 1.93, 23.17], [-1.81, 1.93, 24.21], [-3.61, 1.93, 25.26], [-1.83, 7.68, 26.25], [-1.79, 1.92, 26.26], [0.0, 2.04, 27.28], [-1.74, 1.59, 28.3], [-3.63, 6.05, 31.03], [-3.61, 1.57, 29.15], [-2.42, 0.92, 30.46], [-3.61, 5.78, 6.53], [-1.8, 3.85, 7.53], [-1.81, 5.78, 7.58], [-0.0, 5.78, 8.62], [-1.81, 5.78, 9.64], [-3.61, 3.85, 10.68], [-3.61, 5.78, 10.68], [-1.81, 5.78, 11.71], [-3.61, 5.78, 12.75], [-1.81, 3.85, 13.79], [-1.81, 5.78, 13.79], [0.0, 5.78, 14.83], [-1.81, 5.78, 15.88], [-3.61, 3.85, 16.92], [-3.61, 5.78, 16.92], [-1.81, 5.78, 17.96], [-3.61, 5.78, 19.0], [-1.81, 3.85, 20.05], [-1.81, 5.78, 20.05], [0.0, 5.78, 21.09], [-1.81, 5.78, 22.13], [-3.61, 3.85, 23.17], [-3.61, 5.78, 23.17], [-1.81, 5.78, 24.21], [-3.61, 5.78, 25.26], [-1.72, 3.84, 26.28], [-1.81, 5.76, 26.33], [-0.04, 5.9, 27.39], [-1.78, 5.61, 28.71], [-4.69, 3.39, 29.55], [-3.61, 5.15, 29.34], [-2.53, 3.39, 29.55], [-10.83, 1.92, 6.53], [-9.02, 7.71, 7.53], [-9.03, 1.92, 7.58], [-7.22, 1.92, 8.62], [-9.03, 1.93, 9.64], [-10.83, 0.0, 10.68], [-0.0, 1.93, 10.68], [-9.03, 1.93, 11.71], [-10.83, 1.93, 12.75], [-9.03, 0.0, 13.79], [-9.03, 1.93, 13.79], [-7.22, 1.93, 14.83], [-9.03, 1.93, 15.88], [-10.83, 0.0, 16.92], [-10.83, 1.93, 16.92], [-9.03, 1.93, 17.96], [-10.83, 1.93, 19.0], [-9.03, 0.0, 20.05], [-9.03, 1.93, 20.05], [-7.22, 1.93, 21.09], [-9.03, 1.93, 22.13], [-10.83, 0.0, 23.17], [-10.83, 1.93, 23.17], [-9.03, 1.93, 24.21], [-10.83, 1.93, 25.26], [-9.03, 0.03, 26.27], [-9.03, 1.96, 26.25], [-7.23, 2.03, 27.28], [-9.03, 1.74, 28.27], [-0.06, 7.68, 29.77], [-10.78, 1.86, 29.23], [-9.03, 1.52, 30.38], [-10.83, 5.78, 6.53], [-9.02, 3.85, 7.53], [-9.03, 5.78, 7.58], [-7.22, 5.78, 8.62], [-9.03, 5.78, 9.64], [-10.83, 3.85, 10.68], [-0.0, 5.78, 10.68], [-9.03, 5.78, 11.71], [-10.83, 5.78, 12.75], [-9.03, 3.85, 13.79], [-9.03, 5.78, 13.79], [-7.22, 5.78, 14.83], [-9.03, 5.78, 15.88], [-10.83, 3.85, 16.92], [-10.83, 5.78, 16.92], [-9.03, 5.78, 17.96], [-10.83, 5.78, 19.0], [-9.03, 3.85, 20.05], [-9.03, 5.78, 20.05], [-7.22, 5.78, 21.09], [-9.03, 5.78, 22.13], [-10.83, 3.85, 23.17], [-10.83, 5.78, 23.17], [-9.03, 5.78, 24.21], [-10.83, 5.78, 25.26], [-9.03, 3.89, 26.32], [-9.03, 5.82, 26.34], [-7.17, 5.9, 27.4], [-9.03, 5.83, 28.48], [-10.55, 3.79, 29.37], [-10.79, 5.74, 29.55], [-9.04, 6.1, 30.72], [-6.34, 2.36, 44.67], [-6.34, 5.23, 44.09], [-3.63, 2.78, 43.83], [-4.97, 0.02, 43.33], [-7.71, 0.02, 43.33], [-3.63, 5.51, 42.59], [-6.34, 1.97, 42.05], [-3.64, 1.05, 40.73], [-6.34, 6.65, 40.83], [-7.7, 3.93, 40.82], [-4.98, 3.93, 40.82], [-6.34, 2.04, 39.34], [-3.63, 5.87, 39.43], [-6.34, 4.91, 37.99], [-3.63, 2.96, 37.99], [-4.99, 0.08, 37.99], [-7.69, 0.08, 37.99], [-3.63, 5.88, 36.61], [-6.34, 1.95, 36.62], [-3.63, 1.0, 35.35], [-6.34, 6.64, 35.11], [-7.7, 3.92, 35.34], [-4.98, 3.91, 35.31], [-6.31, 2.09, 33.89], [-3.64, 5.7, 33.71], [-6.48, 5.28, 31.72], [-3.63, 2.99, 32.63], [-4.99, 0.08, 32.69], [-7.72, 0.14, 32.61], [-6.62, 2.31, 31.23], [-0.92, 2.36, 44.67], [-0.93, 5.23, 44.09], [-9.05, 2.78, 43.83], [-10.39, 0.02, 43.33], [-2.3, 0.02, 43.33], [-9.05, 5.51, 42.59], [-0.93, 1.97, 42.05], [-9.05, 1.05, 40.73], [-0.93, 6.65, 40.83], [-2.29, 3.93, 40.82], [-10.4, 3.93, 40.82], [-0.93, 2.04, 39.34], [-9.05, 5.87, 39.43], [-0.92, 4.91, 37.99], [-9.05, 2.96, 37.99], [-10.4, 0.08, 37.99], [-2.27, 0.08, 37.99], [-9.05, 5.9, 36.61], [-0.93, 1.95, 36.61], [-9.05, 0.94, 35.34], [-0.93, 6.64, 35.1], [-2.29, 3.91, 35.3], [-10.4, 3.92, 35.34], [-0.95, 2.09, 33.89], [-9.05, 5.73, 33.67], [-0.78, 5.29, 31.69], [-9.05, 3.01, 32.82], [-10.38, 0.14, 32.61], [-2.28, 0.09, 32.69], [-0.61, 2.32, 31.23]], "largest_force_eV_per_A": 0.06}, "notes_on_the_results": {"known_limit": "The crystals have begun to react or mix, which the values include, where atoms have lost at least half of their shortest bonds to their own crystal and are bonded to the other: 1 Li of Li₃N (from N to Pt). Against measurements of liquid metals on crystals with a gap, this method's works of separation did worse than predicting no change. They are those of ideal, clean faces, and can be many times the measured ones, above all on diamond, SiC and nitrides.", "warnings": ["The joined cell has rearranged, moving an atom of Li in Li₃N by 2.7 Å, and another search could end elsewhere."]}, "run_times": ["structure search with the learned potential PET-MAD and D3 (252 atoms): 914 s on 16 vCPUs (AMD EPYC).", "r²SCAN+rVV10 potentials and edges of a bulk crystal in our DFT code (4 atoms): 4 s on 16 vCPUs (AMD EPYC).", "HSE06 band edges of a bulk crystal in our DFT code (4 atoms): 6 s on 16 vCPUs (AMD EPYC).", "r²SCAN+rVV10 relaxation of a slab in our DFT code, 7 runs (60 to 252 atoms): 82 to 1,255 s each on 16 vCPUs (AMD EPYC, Intel Xeon).", "r²SCAN+rVV10 single point of a slab in our DFT code, 3 runs (252 atoms): 272 to 364 s each on 60 vCPUs (AMD EPYC).", "r²SCAN+rVV10 single point of a slab in our DFT code, 4 runs (60 to 192 atoms): 93 to 249 s each on 16 vCPUs (AMD EPYC, Intel Xeon)."]}